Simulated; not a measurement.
{"formula": "Ti6C5O", "space_group": "C2/m", "property": "plasma frequency and Fermi velocity", "method": {"name": "r²SCAN", "program": "The DFT code and BoltzTraP2 26.3.1", "known_error": "In our tests on 28 metals, its plasma frequencies missed the measured ones by 13% in the median and were mostly too high, most of all in the magnets Fe and FeSn, at 1.7 and 2.6 times the measured."}, "notes": ["BoltzTraP2 interpolated the bands from 1241 irreducible k-points. The sums over the Fermi surface are at 300 K, without spin–orbit coupling. The plasma frequency is Drude's, unscreened. All electrons are taken to have one mean free path λ, which isn't calculated. Correlations that make electrons heavier are left out."], "structure": {"cell": {"a": 5.292, "b": 9.158, "c": 5.288, "beta": 109.58}, "sites": [["Ti", "4i", 0.2442, 0, 0.7571], ["Ti", "8j", 0.2453, 0.1707, 0.2476], ["C", "2a", 0, 0, 0], ["C", "4g", 0, 0.3331, 0], ["C", "4h", 0, 0.1672, 0.5], ["O", "2d", 0, 0.5, 0.5]], "relaxed_in": "r²SCAN", "starting_structure": "a guess, made by putting other elements into another crystal's structure, and relaxing or resizing it with learned potentials"}, "values": {"plasma_frequency_eV": 4.55, "rms_fermi_velocity_1e5_m_per_s": 5.57, "resistivity_times_mean_free_path_1e-16_ohm_m2": 13.6, "lowest_plasma_frequency_eV": 4.43, "highest_plasma_frequency_eV": 4.71, "resistivity_times_mean_free_path_along_best_axis_1e-16_ohm_m2": 12.8, "resistivity_times_mean_free_path_along_worst_axis_1e-16_ohm_m2": 14.5}, "ground_state": {"method": "r²SCAN", "program": "dft", "energy_above_hull_meV_per_atom": 0, "magnetic_order": "none"}, "notes_on_the_results": {"notes": ["The plasma frequency is 4.71 eV at 28° from c, 4.52 along b and 4.43 at 28° from the normal to the bc plane, with a root mean square of 4.55.", "The resistivity times λ is 12.8 × 10⁻¹⁶ Ω m² at 35° from c, 13.5 along b and 14.5 at 35° from the normal to the bc plane, with a harmonic mean of 13.6."]}, "run_times": {"this_property": ["r²SCAN single point with band energies, 5 runs (12 atoms, 448 k-points): from 8 s (bands at 183 k-points) to 24 s (bands at 1,241 k-points) on 16 vCPUs (AMD EPYC), summing to 72 s.", "BoltzTraP2, band interpolation and Boltzmann transport, 3 runs (12 atoms, 6 bands): from 5 s (183 irreducible k-points) to 9 s (1,241 irreducible k-points) on 4 vCPUs (AMD EPYC), summing to 19 s.", "Together these used 20 vCPU-minutes."]}}